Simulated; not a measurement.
{"formula": "RaUS3", "space_group": "Pnma", "property": "orbital make-up of the electronic states", "method": {"name": "r²SCAN+rVV10, with Löwdin's projections of the states", "program": "our DFT code", "known_error": "In our tests on 61 crystals, our DFT code and VASP agreed within 0.05 eV on a centre and 1 point on a share nine times in ten, but another choice of orbitals often changes a share by 10 to 60% of itself, and typically moves a centre by 0.1 eV, or by 0.3 for an early metal's d and 0.7 for a metal's p."}, "notes": ["Our DFT code projects the states on free atoms' orbitals, made orthogonal by Löwdin's method, and our own script averages over energy, so counts and shares are approximate.", "A shell's centre is the mean energy of the middle 80% of its filled states, over all its element's atoms, and its marks are the means around their 10% and 90% points. Its count includes its share of the bonds, so a formally empty shell has one too.", "Energies are from the valence-band top, and states are counted down to −12 eV, or −17 for U 6d and S 3p. A shell may have gaps between its marks, so its centre is a mean and needn't be a level. Weight in a distant band can pull a mark far out, and the centre too.", "In reality the 5f states of U are much changed by spin–orbit coupling and by correlation, which are left out, so their figures are only a rough guide.", "The shares of the highest filled and the lowest empty state are means over any states that are degenerate with them. Those within 0.3 eV can differ, since a flatter band nearby can outweigh that state.", "The rest of the states lies in shells that aren't named, such as most elements' outer s, or in no orbital, as between the atoms. Most metals' empty p shells aren't projected on, so their neighbours' counts and shares take in part of that weight.", "The empty d shell of Ra is projected on for the shares, and not for the counts.", "The d shells of Ra and U are wide enough to take in part of the neighbours' states, so their weight in the filled states can be too high.", "The remaining notes are on the crystal's structure and ground state.", "Nearly all the compounds of Ra from which the hull is built are copies of like elements' compounds, so a missing competing phase is likelier than usual.", "A partly filled 5f shell has several states in r²SCAN, and a calculation can end in one that is up to 0.1 eV per atom above the lowest, with another gap and another ranking of the magnetic orders.", "The ground state's moments on uranium are the spins alone, without the orbital moments that spin–orbit coupling brings. The real moments on uranium, and their order, may be quite different, or they may vanish.", "r²SCAN puts the filled 5f levels of uranium too high and the empty ones too low, so the real gap may be much wider than r²SCAN's.", "The ground state's two gaps alone don't show whether spin–orbit coupling has inverted the bands.", "With spin–orbit coupling a gap in r²SCAN+rVV10 is usually too narrow, unless the bands are inverted, so it needn't be nearer the real one than the gap without.", "r²SCAN+rVV10 can choose the wrong magnetic order, or give one to a crystal that really has none."], "structure": {"cell": {"a": 7.517, "b": 10.49, "c": 7.338}, "sites": [["Ra", "4c", 0.0482, 0.25, 0.4885], ["U", "4a", 0, 0, 0], ["S", "4c", 0.4881, 0.25, 0.5723], ["S", "8d", 0.2059, 0.5374, 0.7106]], "relaxed_in": "r²SCAN+rVV10", "starting_structure": "a guess, made by putting other elements into another crystal's structure, with its cell estimated from like compounds, by learned potentials and a fit to DFT's volumes"}, "values": {"filled_shells": {"U 6d": {"electrons_per_atom": 2.5, "centre_eV": null, "lower_mark_eV": null, "upper_mark_eV": -2.6}, "U 5f": {"electrons_per_atom": 2.9, "centre_eV": -0.92, "lower_mark_eV": -2.7, "upper_mark_eV": -0.1}, "S 3p": {"electrons_per_atom": 4.7, "centre_eV": -2.81, "lower_mark_eV": -4.1, "upper_mark_eV": -1.8}}, "shares_within_0.3_eV_of_the_valence_band_top_percent": {"U 5f": 88, "S 3p": 8, "U 6d": 2, "Ra 6d": 1, "the rest": 1}, "shares_within_0.3_eV_of_the_conduction_band_bottom_percent": {"U 5f": 87, "S 3p": 5, "U 6d": 4, "Ra 6d": 2, "the rest": 2}, "shares_of_the_highest_filled_state_percent": {"U 5f": 85, "S 3p": 13, "Ra 6d": 1, "the rest": 1}, "shares_of_the_lowest_empty_state_percent": {"U 5f": 90, "Ra 6d": 6, "S 3p": 2, "the rest": 1}, "other_spins_edge_below_the_valence_band_top_eV": 1.45, "other_spins_edge_above_the_conduction_band_bottom_eV": 0.92, "top_and_bottom_have_opposite_spins": false}, "ground_state": {"method": "r²SCAN+rVV10", "program": "our DFT code", "energy_above_hull_meV_per_atom": 0, "magnetic_order": "ferromagnetic"}, "notes_on_the_results": {"notes": ["Part of U 6d lies far down, among the s bands, which pull its lower mark down to −12.8 eV, and can pull its centre too, which comes out at −5.13 eV, so neither is given as a value."]}, "run_times": {"this_property": ["Our DFT code, r²SCAN+rVV10 single point with density of states, 2 runs (20 atoms, 48 k-points, 384-point k-mesh for the density of states, spin-polarised): 13 min each on 16 vCPUs (Intel Xeon).", "Of these, the runs added for the analysis of the shells (methods run: r²SCAN+rVV10) used 3.4 vCPU-hours.", "Of these, the runs added for the analysis of the band edges (methods run: r²SCAN+rVV10) used 3.5 vCPU-hours.", "A calculation may also rest on runs that weren't added for it."]}}